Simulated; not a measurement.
{"formula": "BaCu2F7", "space_group": "C2/c", "property": "phonon spectrum", "method": {"name": "harmonic phonons by finite displacements in r²SCAN", "program": "The DFT code for the forces and phonopy 4.13 for the interpolation, with our own scripts for the force constants and sums", "known_error": "In our tests on crystals that r²SCAN makes magnetic metals, the highest optical frequency at Γ, without any longitudinal shift, was typically 4% from the measured one and at worst 19% (12 crystals), but it gave a stable ferromagnet (hcp Co) a large imaginary mode in two programs."}, "notes": ["The force constants are from frozen waves at 6 distinct wavevectors, on a superlattice that is at least 11 Å across.", "The electrons are smeared by 0.15 eV, which weakens any anomaly that comes from the Fermi surface.", "The sums over the modes are given whether or not the crystal survives to each temperature, and leave out anharmonicity, thermal expansion, the electrons' part and the spins' part.", "The k-points can move a metal's low modes far: in our tests a denser mesh raised one by half in one metal, and made a large imaginary one real in another.", "The spectrum is that of this magnetic state, and weak moments that the real metal lacks could hide an instability.", "An instability that the Fermi surface causes between the calculated wavevectors could be missed, as could a weak one to a uniform strain.", "The Debye temperature is that of a Debye spectrum with the same mean frequency, and can lie far from the usual one, which rests on the sound waves.", "The dispersion's lines are in the reciprocal axes of the conventional cell, and run from Γ up to the wave that doubles the primitive cell. A point with * is interpolated, which is least sure for the lowest branches, and can make a real mode imaginary.", "Wavevectors q are in the reciprocal axes of the conventional cell.", "The remaining notes are on the crystal's structure and ground state.", "Without a U, r²SCAN can turn an insulating oxide or halide with moments into a metal.", "r²SCAN can give a metal moments that are too large, or that the real one lacks, and can choose the wrong order."], "caution": "Some of these results are doubtful; see the notes after them.", "structure": {"cell": {"a": 10.549, "b": 9.834, "c": 5.563, "beta": 118.2}, "sites": [["Ba", "4e", 0, 0.186, 0.25], ["Cu", "8f", 0.1881, 0.3912, 0.879], ["F", "4e", 0, 0.6868, 0.25], ["F", "8f", 0.1289, 0.044, 0.0097], ["F", "8f", 0.1294, 0.45, 0.506], ["F", "8f", 0.2485, 0.2174, 0.7735]], "relaxed_in": "r²SCAN", "starting_structure": "a guess, made by putting other elements into another crystal's structure, and relaxing or resizing it with learned potentials"}, "values": {"has_imaginary_modes": false, "highest_frequency_cm-1": 558, "optical_frequencies_at_gamma_cm-1": [76, 84, 84, 84, 97, 105, 113, 115, 123, 127, 131, 135, 141, 151, 168, 170, 172, 175, 181, 190, 190, 199, 212, 216, 219, 221, 222, 235, 238, 254, 255, 259, 265, 275, 285, 290, 295, 303, 309, 322, 324, 335, 336, 345, 352, 365, 386, 408, 427, 429, 444, 462, 472, 508, 516, 518, 546], "frequencies_at_zone_boundary_cm-1": {"q = (1/2, 1/2, 0)": [53, 54, 60, 64, 84, 85, 89, 92, 102, 116, 121, 128, 132, 132, 137, 138, 154, 160, 160, 174, 176, 180, 189, 190, 203, 204, 212, 225, 225, 230, 239, 246, 248, 252, 256, 266, 272, 276, 285, 295, 297, 305, 311, 333, 333, 344, 344, 355, 370, 377, 422, 427, 431, 436, 469, 470, 509, 511, 521, 553], "q = (1/2, 1/2, 1/2)": [59, 65, 71, 78, 81, 91, 93, 98, 104, 118, 120, 124, 128, 137, 140, 140, 148, 152, 160, 170, 176, 184, 188, 200, 213, 215, 220, 225, 226, 234, 236, 241, 243, 255, 260, 263, 280, 285, 288, 289, 293, 309, 312, 327, 330, 341, 354, 356, 371, 383, 410, 414, 432, 440, 467, 470, 508, 509, 533, 539], "q = (1, 0, 1/2)": [63, 63, 75, 75, 79, 79, 86, 86, 117, 117, 123, 123, 128, 128, 141, 141, 153, 153, 165, 165, 191, 191, 196, 196, 204, 204, 225, 225, 229, 229, 238, 238, 253, 253, 262, 262, 281, 281, 286, 286, 304, 304, 319, 319, 334, 334, 340, 340, 388, 388, 416, 416, 434, 434, 470, 470, 509, 509, 537, 537], "q = (1, 0, 0)": [65, 67, 74, 76, 78, 82, 90, 91, 101, 107, 111, 112, 129, 133, 138, 145, 148, 164, 172, 172, 180, 181, 181, 187, 201, 202, 204, 213, 221, 231, 243, 246, 248, 250, 261, 273, 274, 288, 292, 295, 297, 308, 309, 310, 328, 348, 352, 358, 369, 380, 408, 418, 441, 446, 464, 470, 509, 514, 518, 558], "q = (0, 0, 1/2)": [69, 69, 75, 75, 86, 86, 100, 100, 109, 109, 121, 121, 130, 130, 148, 148, 155, 155, 167, 167, 180, 180, 193, 193, 199, 199, 212, 212, 223, 223, 242, 242, 261, 261, 269, 269, 281, 281, 294, 294, 305, 305, 318, 318, 340, 340, 345, 345, 377, 377, 416, 416, 432, 432, 471, 471, 511, 511, 533, 533]}, "dispersion_cm-1": {"(ζ, 0, 0)": {"ζ = 0": [0, 0, 0, 76, 84, 84, 84, 97, 105, 113, 115, 123, 127, 131, 135, 141, 151, 168, 170, 172, 175, 181, 190, 190, 199, 212, 216, 219, 221, 222, 235, 238, 254, 255, 259, 265, 275, 285, 290, 295, 303, 309, 322, 324, 335, 336, 345, 352, 365, 386, 408, 427, 429, 444, 462, 472, 508, 516, 518, 546], "ζ = 1/2*": [43, 47, 70, 80, 82, 84, 88, 91, 101, 105, 109, 121, 129, 138, 142, 146, 153, 154, 159, 169, 177, 178, 189, 190, 196, 208, 211, 221, 225, 226, 241, 242, 247, 254, 265, 270, 275, 284, 289, 294, 299, 308, 316, 319, 331, 342, 349, 352, 375, 378, 408, 421, 436, 446, 468, 470, 508, 512, 522, 551], "ζ = 1": [65, 67, 74, 76, 78, 82, 90, 91, 101, 107, 111, 112, 129, 133, 138, 145, 148, 164, 172, 172, 180, 181, 181, 187, 201, 202, 204, 213, 221, 231, 243, 246, 248, 250, 261, 273, 274, 288, 292, 295, 297, 308, 309, 310, 328, 348, 352, 358, 369, 380, 408, 418, 441, 446, 464, 470, 509, 514, 518, 558]}, "(0, ζ, 0)": {"ζ = 0": [0, 0, 0, 76, 84, 84, 84, 97, 105, 113, 115, 123, 127, 131, 135, 141, 151, 168, 170, 172, 175, 181, 190, 190, 199, 212, 216, 219, 221, 222, 235, 238, 254, 255, 259, 265, 275, 285, 290, 295, 303, 309, 322, 324, 335, 336, 345, 352, 365, 386, 408, 427, 429, 444, 462, 472, 508, 516, 518, 546], "ζ = 1/2*": [32, 41, 68, 72, 80, 83, 86, 96, 102, 113, 117, 126, 130, 134, 143, 147, 150, 155, 163, 170, 180, 189, 189, 192, 202, 207, 209, 221, 226, 228, 232, 243, 248, 253, 260, 267, 271, 280, 290, 290, 295, 307, 307, 327, 338, 344, 349, 357, 361, 383, 422, 425, 431, 438, 464, 470, 510, 514, 517, 554], "ζ = 1": [65, 67, 74, 76, 78, 82, 90, 91, 101, 107, 111, 112, 129, 133, 138, 145, 148, 164, 172, 172, 180, 181, 181, 187, 201, 202, 204, 213, 221, 231, 243, 246, 248, 250, 261, 273, 274, 288, 292, 295, 297, 308, 309, 310, 328, 348, 352, 358, 369, 380, 408, 418, 441, 446, 464, 470, 509, 514, 518, 558]}, "(0, 0, ζ)": {"ζ = 0": [0, 0, 0, 76, 84, 84, 84, 97, 105, 113, 115, 123, 127, 131, 135, 141, 151, 168, 170, 172, 175, 181, 190, 190, 199, 212, 216, 219, 221, 222, 235, 238, 254, 255, 259, 265, 275, 285, 290, 295, 303, 309, 322, 324, 335, 336, 345, 352, 365, 386, 408, 427, 429, 444, 462, 472, 508, 516, 518, 546], "ζ = 1/4*": [42, 42, 65, 81, 82, 85, 91, 97, 107, 115, 116, 124, 127, 130, 135, 152, 155, 164, 167, 167, 177, 184, 186, 193, 194, 203, 209, 220, 223, 230, 230, 250, 253, 255, 266, 269, 277, 279, 290, 302, 308, 308, 316, 317, 334, 337, 355, 361, 362, 369, 417, 418, 430, 441, 466, 472, 508, 514, 522, 543], "ζ = 1/2": [69, 69, 75, 75, 86, 86, 100, 100, 109, 109, 121, 121, 130, 130, 148, 148, 155, 155, 167, 167, 180, 180, 193, 193, 199, 199, 212, 212, 223, 223, 242, 242, 261, 261, 269, 269, 281, 281, 294, 294, 305, 305, 318, 318, 340, 340, 345, 345, 377, 377, 416, 416, 432, 432, 471, 471, 511, 511, 533, 533]}}, "density_of_states": {"bin_width_cm-1": 40, "percent_of_modes": [1, 7, 11, 12, 10, 11, 10, 10, 8, 4, 6, 4, 4, 3]}, "mean_frequency_cm-1": 251, "mean_frequency_by_element_cm-1": {"Ba": 90, "Cu": 246, "F": 275}, "debye_temperature_of_the_mean_frequency_K": 481, "widest_gap_cm-1": 36, "branch_groups": [{"branches": 50, "range_cm-1": [0, 396], "kinetic_energy_percent": {"F": 68, "Cu": 20, "Ba": 12}}, {"branches": 4, "range_cm-1": [408, 447], "kinetic_energy_percent": {"F": 82, "Cu": 18}}, {"branches": 2, "range_cm-1": [462, 472], "kinetic_energy_percent": {"F": 98}}, {"branches": 4, "range_cm-1": [508, 558], "kinetic_energy_percent": {"F": 73, "Cu": 27}}], "zero_point_energy_meV_per_atom": 46.7, "vibrational_free_energy_meV_per_atom": {"50 K": 46, "100 K": 44, "200 K": 31, "298 K": 8, "600 K": -101, "1000 K": -303}, "vibrational_entropy_J_per_K_mol_atoms": {"50 K": 2.1, "100 K": 7.4, "200 K": 17.8, "298 K": 25.9, "600 K": 42.1, "1000 K": 54.5}, "isochoric_heat_capacity_J_per_K_mol_atoms": {"50 K": 4.5, "100 K": 11.2, "200 K": 18.7, "298 K": 21.6, "600 K": 24.0, "1000 K": 24.6}, "isochoric_specific_heat_at_298_K_J_per_g_K": 0.545, "mean_on_site_force_constant_N_per_m": {"Ba": 76, "Cu": 296, "F": 101}, "rms_displacement_along_one_axis_at_298_K_Å": {"Ba": 0.099, "Cu": 0.084, "F": 0.112}, "rms_displacement_along_one_axis_at_0_K_Å": {"Ba": 0.039, "Cu": 0.04, "F": 0.064}, "rms_displacement_by_axis_at_298_K_Å": {"Ba": {"a": 0.095, "b": 0.097, "c": 0.102}, "Cu": {"a": 0.078, "b": 0.084, "c": 0.088}, "F": {"a": 0.107, "b": 0.112, "c": 0.118}}}, "ground_state": {"method": "r²SCAN", "program": "dft", "energy_above_hull_meV_per_atom": 0, "magnetic_order": "antiferromagnetic"}, "notes_on_the_results": {"notes": ["The zone's boundary is listed only where a wave doubles the cell. The softest mode there has 44% of its kinetic energy on Cu, 38% on F and 19% on Ba.", "It's calculated as a metal, without LO–TO splitting, so if the real crystal has a gap, the top of each band of modes may be too low.", "The forces are those of its calculated antiferromagnetic order at 0 K."]}, "run_times": {"this_property": ["r²SCAN single point, 142 runs (spin-polarised): from 41 s (40 atoms, 96 k-points) to 4.4 min (80 atoms, 48 k-points) on 16 vCPUs (AMD EPYC), summing to 4.5 h.", "phonopy, phonon spectrum and thermal properties from given force constants (20 atoms): 2 s on 4 vCPUs (AMD EPYC).", "phonopy, phonon density of states from given force constants (20 atoms): 2 s on 4 vCPUs (AMD EPYC).", "phonopy, phonon dispersion from given force constants (20 atoms): 2 s on 4 vCPUs (AMD EPYC).", "Together these used 72 vCPU-hours."]}}